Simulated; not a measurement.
{"property": "wetting of a surface by a metal: the energies of its first pseudomorphic layers", "metal": "V", "substrate": "bare MgO(100)", "series": ["Whole layers on bare MgO(100), by the metal", "Whole layers of V, by the substrate"], "slab": "The slab was cut from the bulk crystal, with 3 planes, of which the lowest is held. Its back is bare and relaxed. Its cell has 6 atoms.", "method": "Plane-wave PAW DFT, with a dipole correction, a 16×16 k-mesh shifted off Γ and 0.15 eV of Gaussian smearing, from which the energies are extrapolated to none. r²SCAN+rVV10 (cutoff 570 eV) chose the structures. PBEsol (510 eV) and rev-vdW-DF2 (510 eV) relaxed those again wherever they give a value, with no wider search. All are on r²SCAN+rVV10's lattice. In the DFT code each final energy had a search for lower electronic states with collinear spins, which doesn't try every magnetic order. There is no spin–orbit, zero-point or thermal term, and no vibrations were calculated. The free atom is in each method's lowest state, which needn't be the real atom's.", "search": "Each layer has one atom in the face's smallest cell. It was relaxed from several symmetric places on each of the lowest stacks so far. Each method then relaxed the best again from a shifted start with no symmetry, while the other places may be saddles. The face's smallest cell allows nothing with a longer period, such as a slightly denser or looser layer, a dislocation, a ripple, or an alloy or antiferromagnetic order within a layer, any of which could lie lower. The clean face is unreconstructed too, which favours wetting where the real one reconstructs.", "definitions": "A layer's energy is the best stack's with it less the best without it, for each atom, over the unstrained bulk metal. If the first is negative, a whole layer is lower than large islands on this bare surface, so the metal wets it in equilibrium. If it's positive, this pseudomorphic layer alone doesn't wet.", "known_errors": "This method missed our own mark against measurements. In r²SCAN+rVV10 the first layer's sign gave the observed growth in 29 of 35 pairs, and wrongly said 'wets' in 1 and 'does not wet' in 5, while guessing that metals alone are wetted gets 29. Most of the latter misses are cobalt's. Real growth needn't be in equilibrium, and no nitride or carbide was among those pairs. On twelve of their own faces, metals' layers, which should be zero, were within 0.04 eV of it (about 1% of their cohesive energies). The smallest cell can hold a layer that isn't stable. ", "doubts": ["Some of these results are doubtful; see the notes after them."], "layers'_energies_over_the_bulk_metal_eV": {"layer 1": {"r²SCAN+rVV10": 1.69, "PBEsol": 2.5, "rev-vdW-DF2": 2.38}, "layer 2": {"r²SCAN+rVV10": 0.08, "PBEsol": -0.52, "rev-vdW-DF2": -0.42}, "layer 3": {"r²SCAN+rVV10": -0.04, "PBEsol": -0.2, "rev-vdW-DF2": -0.2}}, "agreement_on_the_sign": {"layer 1": "all 3 methods agree", "layer 2": "the methods disagree", "layer 3": "too close to tell, as a value is within 0.04 eV of zero"}, "first_layer's_change_of_the_surface_energy_J_per_m2": {"r²SCAN+rVV10": 3.07, "PBEsol": 4.55, "rev-vdW-DF2": 4.32}, "first_layer's_binding_against_free_atoms_eV": {"r²SCAN+rVV10": 3.22, "PBEsol": 3.48, "rev-vdW-DF2": 3.19}, "free_atom's_unpaired_electrons": {"r²SCAN+rVV10": 5.0, "PBEsol": 5.0, "rev-vdW-DF2": 5.0}, "bulk_metal_cohesive_energy_eV": {"r²SCAN+rVV10": 4.91, "PBEsol": 5.97, "rev-vdW-DF2": 5.56}, "in_r²SCAN+rVV10": {"surface_cell_ang": [[2.966, 0.0], [0.0, 2.966]], "bulk_metal": "bcc, with a = 2.975 Å", "principal_strains_of_the_layers_percent": {"against its own bcc (100)": [-0.3, -0.3]}, "clean_slab": {"highest_filled_and_lowest_empty_level_on_the_mesh_from_the_vacuum_eV": [-5.48, -1.31]}, "with 1 layer": {"neighbours_beneath_from_the_first_layer_up": ["1 O at 2.13 Å, and straight above O at a depth of 2.13 Å"], "top_layer's_other_places_over_this_one_eV": {"1 Mg at 3.51 Å and 4 O at 4.07 Å, and straight above Mg at a depth of 3.51 Å": 1.14}, "Hirshfeld_moments_from_the_first_layer_up_muB": [2.86], "top_layer's_d_band_centre_within_-10_to_8_eV_of_the_Fermi_level_eV": 0.74, "work_function_eV": 3.38, "atoms_ang": ["O 0.000 0.000 2.000", "Mg 1.483 1.483 2.040", "Mg 0.000 0.000 4.115", "O 1.483 1.483 4.126", "Mg 1.483 1.483 6.241", "O 0.000 0.000 6.204", "V 0.000 0.000 8.332"]}, "with 2 layers": {"neighbours_beneath_from_the_first_layer_up": ["1 O at 2.16 Å, and straight above O at a depth of 2.16 Å", "4 V at 2.63 Å, and straight above Mg at a depth of 3.71 Å"], "bader_charges_from_the_first_layer_up_e": [0.05, -0.06], "Hirshfeld_moments_from_the_first_layer_up_muB": [1.98, -2.08], "top_layer's_d_band_centre_within_-10_to_8_eV_of_the_Fermi_level_eV": 0.78, "work_function_eV": 3.38, "atoms_ang": ["O 0.000 0.000 2.000", "Mg 1.483 1.483 2.040", "Mg 0.000 0.000 4.113", "O 1.483 1.483 4.126", "Mg 1.483 1.483 6.240", "O 0.000 0.000 6.202", "V 0.000 0.000 8.365", "V 1.483 1.483 9.950"]}, "with 3 layers": {"neighbours_beneath_from_the_first_layer_up": ["1 O at 2.11 Å, and straight above O at a depth of 2.11 Å", "4 V at 2.51 Å, and straight above Mg at a depth of 3.45 Å", "4 V at 2.53 Å and 1 V at 2.80 Å, and straight above V at a depth of 2.80 Å"], "bader_charges_from_the_first_layer_up_e": [0.12, -0.12, -0.02], "Hirshfeld_moments_from_the_first_layer_up_muB": [1.2, 0.26, -1.62], "top_layer's_d_band_centre_within_-10_to_8_eV_of_the_Fermi_level_eV": 0.88, "work_function_eV": 3.64, "atoms_ang": ["O 0.000 0.000 2.000", "Mg 1.483 1.483 2.040", "Mg 0.000 0.000 4.113", "O 1.483 1.483 4.127", "Mg 1.483 1.483 6.246", "O 0.000 0.000 6.198", "V 0.000 0.000 8.312", "V 1.483 1.483 9.693", "V 2.966 2.966 11.113"]}}, "notes_on_the_results": {"doubts": ["The program questioned the state or energy of the free atom in PBEsol (fractionally_occupied_shell) and the free atom in rev-vdW-DF2 (fractionally_occupied_shell).", "With the stack of 2, a layer moved from r²SCAN+rVV10's structure by 0.4 Å in PBEsol and 0.4 Å in rev-vdW-DF2, so that energy is of another structure, which also affects any that is counted from it."]}, "run_times": ["r²SCAN+rVV10 relaxation of a clean slab (6 atoms): 30 s on 16 vCPUs (AMD EPYC).", "r²SCAN+rVV10 relaxation of whole layers, with the search for lower states, in the DFT code, 9 runs (7 to 9 atoms): 129 to 413 s each on 8 vCPUs (AMD EPYC).", "r²SCAN+rVV10 relaxation of whole layers from a shifted start, with no symmetry, in the DFT code, 7 runs (7 to 9 atoms): 78 to 278 s each on 8 vCPUs (AMD EPYC).", "PBEsol relaxation of a clean slab (6 atoms): 5 s on 16 vCPUs (AMD EPYC).", "PBEsol relaxation of whole layers, with the search for lower states, in the DFT code, 3 runs (7 to 9 atoms): 40 to 76 s each on 8 vCPUs (AMD EPYC).", "PBEsol relaxation of whole layers from a shifted start, with no symmetry, in the DFT code, 3 runs (7 to 9 atoms): 49 to 56 s each on 8 vCPUs (AMD EPYC).", "rev-vdW-DF2 relaxation of a clean slab (6 atoms): 7 s on 16 vCPUs (AMD EPYC).", "rev-vdW-DF2 relaxation of whole layers, with the search for lower states, in the DFT code, 3 runs (7 to 9 atoms): 43 to 83 s each on 8 vCPUs (AMD EPYC).", "rev-vdW-DF2 relaxation of whole layers from a shifted start, with no symmetry, in the DFT code, 3 runs (7 to 9 atoms): 42 to 56 s each on 8 vCPUs (AMD EPYC).", "r²SCAN+rVV10 single point of a clean slab, with the search for lower states, in the DFT code (6 atoms): 23 s on 16 vCPUs (AMD EPYC).", "r²SCAN+rVV10 states of a free atom in the DFT code (1 atoms): 83 s on 8 vCPUs (AMD EPYC).", "r²SCAN+rVV10 relaxation of a bulk metal in the DFT code (1 atoms): 23 s on 8 vCPUs (AMD EPYC).", "PBEsol single point of a clean slab, with the search for lower states, in the DFT code (6 atoms): 16 s on 16 vCPUs (AMD EPYC).", "PBEsol states of a free atom in the DFT code (1 atoms): 27 s on 8 vCPUs (AMD EPYC).", "PBEsol relaxation of a bulk metal in the DFT code (1 atoms): 10 s on 8 vCPUs (AMD EPYC).", "rev-vdW-DF2 single point of a clean slab, with the search for lower states, in the DFT code (6 atoms): 17 s on 16 vCPUs (AMD EPYC).", "rev-vdW-DF2 states of a free atom in the DFT code (1 atoms): 82 s on 8 vCPUs (AMD EPYC).", "rev-vdW-DF2 relaxation of a bulk metal in the DFT code (1 atoms): 11 s on 8 vCPUs (AMD EPYC)."]}